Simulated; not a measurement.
{"series": "The clean faces of Pd2Si in P-62m (189)", "what_changes": "the face and its ending", "about": "These values are gathered from the members' own records, and the series may have further members that aren't given here. A pair of members is compared in the methods that have both. The methods disagree on it if two put it in opposite orders, each by more than any stated margin, and it's otherwise too close to tell if one is within that margin. Signs are counted likewise. A percentage is null where the mean size is within the margin. Agreement between methods doesn't show that they're right.", "quantities": [{"quantity": "the surface energy, in J/m²", "methods_and_checks": ["Plane-wave PAW DFT, with no Hubbard U or spin–orbit coupling. rev-vdW-DF2 made the structures, and the other functionals are single points on those. Each energy had a search for lower electronic states, and is extrapolated to no smearing. optB88-vdW is close kin to rev-vdW-DF2, so their agreement shows little, and RPBE has no dispersion, which leaves layered and molecular crystals strained or unbound. Each slab is at least 12 Å thick, with the same ending on both sides and its middle held, and was shaken and relaxed in the face's smallest cell, so no larger reconstruction was searched. optB88-vdW and RPBE have spin on a slab only where rev-vdW-DF2 found a moment. Only up to nine faces with the smallest cells were tried, and none whose two sides can't be alike. Surface energies are at the middle of the range of chemical potentials, whose limits are where the film lies beside its neighbours among the solids that were calculated, by each functional's static energies. The indices are those of a cell with sides of 6.511, 6.511 and 3.494 Å. These surface energies and work functions haven't been checked against measurements."], "members": [{"member": "(0001), ending 1, whose outer planes as cut, with their depths in Å, are Pd3Si2 0.0; Pd3Si 1.7; Pd3Si2 3.5; Pd3Si 5.2", "rev-vdW-DF2": 1.59, "r²SCAN+rVV10": 1.77, "optB88-vdW": 1.48, "RPBE": 1.12}, {"member": "(10-11), ending 1, whose outer planes as cut, with their depths in Å, are Pd 0.0; Si 0.2; PdSi 0.7; Si 1.2", "rev-vdW-DF2": 1.59, "r²SCAN+rVV10": 1.77, "optB88-vdW": 1.47, "RPBE": 1.14}, {"member": "(20-21), ending 4, whose outer planes as cut, with their depths in Å, are Pd 0.0; Si 0.1; Pd 0.4; Pd2Si 0.5", "rev-vdW-DF2": 1.62, "r²SCAN+rVV10": 1.8, "optB88-vdW": 1.49, "RPBE": 1.14}, {"member": "(10-10), ending 6, whose outer planes as cut, with their depths in Å, are Pd2Si 0.0; Pd 1.5; Si 1.9; Pd 2.2", "rev-vdW-DF2": 1.64, "r²SCAN+rVV10": 1.83, "optB88-vdW": 1.52, "RPBE": 1.16}, {"member": "(10-11), ending 2, whose outer planes as cut, with their depths in Å, are Si 0.0; PdSi 0.5; Si 1.0; Pd 1.2", "rev-vdW-DF2": 1.66, "r²SCAN+rVV10": 1.86, "optB88-vdW": 1.52, "RPBE": 1.25}, {"member": "(10-10), ending 3, whose outer planes as cut, with their depths in Å, are Pd 0.0; Si 0.3; Pd 0.7; Pd2Si 2.2", "rev-vdW-DF2": 1.67, "r²SCAN+rVV10": 1.86, "optB88-vdW": 1.55, "RPBE": 1.18}, {"member": "(20-21), ending 3, whose outer planes as cut, with their depths in Å, are Pd 0.0; Pd 0.6; Si 0.7; Pd 1.0", "rev-vdW-DF2": 1.68, "r²SCAN+rVV10": 1.88, "optB88-vdW": 1.56, "RPBE": 1.18}, {"member": "(10-11), ending 8, whose outer planes as cut, with their depths in Å, are Pd 0.0; Pd 0.5; Si 0.7; PdSi 1.2", "rev-vdW-DF2": 1.69, "r²SCAN+rVV10": 1.88, "optB88-vdW": 1.56, "RPBE": 1.19}, {"member": "(10-11), ending 3, whose outer planes as cut, with their depths in Å, are PdSi 0.0; Si 0.5; Pd 0.7; Pd 1.2", "rev-vdW-DF2": 1.75, "r²SCAN+rVV10": 1.94, "optB88-vdW": 1.62, "RPBE": 1.27}, {"member": "(10-11), ending 7, whose outer planes as cut, with their depths in Å, are Pd 0.0; Pd 0.3; Pd 0.8; Si 1.0", "rev-vdW-DF2": 1.75, "r²SCAN+rVV10": 1.95, "optB88-vdW": 1.64, "RPBE": 1.23}, {"member": "(20-21), ending 2, whose outer planes as cut, with their depths in Å, are Si 0.0; Pd 0.1; Pd 0.7; Pd 1.4", "note": "Its atoms moved far, so it's no longer the ending that was cut.", "rev-vdW-DF2": 1.77, "r²SCAN+rVV10": 1.96, "optB88-vdW": 1.65, "RPBE": 1.26}, {"member": "(10-11), ending 4, whose outer planes as cut, with their depths in Å, are Si 0.0; Pd 0.2; Pd 0.7; Pd 1.0", "rev-vdW-DF2": 1.8, "r²SCAN+rVV10": 2.0, "optB88-vdW": 1.68, "RPBE": 1.29}, {"member": "(0001), ending 2, whose outer planes as cut, with their depths in Å, are Pd3Si 0.0; Pd3Si2 1.7; Pd3Si 3.5; Pd3Si2 5.2", "rev-vdW-DF2": 1.82, "r²SCAN+rVV10": 2.01, "optB88-vdW": 1.7, "RPBE": 1.29}, {"member": "(20-21), ending 1, whose outer planes as cut, with their depths in Å, are Pd 0.0; Pd2Si 0.1; Si 0.4; Pd 0.5", "rev-vdW-DF2": 1.86, "r²SCAN+rVV10": 2.06, "optB88-vdW": 1.73, "RPBE": 1.34}, {"member": "(10-10), ending 5, whose outer planes as cut, with their depths in Å, are Pd 0.0; Pd2Si 1.5; Pd 3.0; Si 3.4", "rev-vdW-DF2": 1.89, "r²SCAN+rVV10": 2.09, "optB88-vdW": 1.78, "RPBE": 1.33}, {"member": "(10-11), ending 6, whose outer planes as cut, with their depths in Å, are Pd 0.0; Pd 0.3; Pd 0.6; Pd 1.1", "rev-vdW-DF2": 1.91, "r²SCAN+rVV10": 2.13, "optB88-vdW": 1.79, "RPBE": 1.35}, {"member": "(10-10), ending 2, whose outer planes as cut, with their depths in Å, are Pd 0.0; Pd 1.2; Si 1.5; Pd 1.9", "rev-vdW-DF2": 1.92, "r²SCAN+rVV10": 2.14, "optB88-vdW": 1.81, "RPBE": 1.35}, {"member": "(10-10), ending 4, whose outer planes as cut, with their depths in Å, are Si 0.0; Pd 0.4; Pd2Si 1.9; Pd 3.4", "rev-vdW-DF2": 1.94, "r²SCAN+rVV10": 2.16, "optB88-vdW": 1.79, "RPBE": 1.51}, {"member": "(10-10), ending 7, whose outer planes as cut, with their depths in Å, are Pd 0.0; Si 0.4; Pd 0.7; Pd 1.9", "rev-vdW-DF2": 2.0, "r²SCAN+rVV10": 2.26, "optB88-vdW": 1.85, "RPBE": 1.48}, {"member": "(10-10), ending 1, whose outer planes as cut, with their depths in Å, are Si 0.0; Pd 0.3; Pd 1.5; Si 1.9", "rev-vdW-DF2": 2.12, "r²SCAN+rVV10": 2.37, "optB88-vdW": 1.96, "RPBE": 1.67}, {"member": "(10-11), ending 5, whose outer planes as cut, with their depths in Å, are Pd 0.0; Pd 0.5; Pd 0.8; Pd 1.1", "rev-vdW-DF2": 2.15, "r²SCAN+rVV10": 2.39, "optB88-vdW": 2.02, "RPBE": 1.57}], "agreement": {"margin": 0.03, "all methods": {"on_each_member's_sign": {"agree": 21, "disagree": 0}, "on_each_pair's_order": {"agree": 171, "disagree": 3, "too_close_to_tell": 36}}, "r²SCAN+rVV10 against rev-vdW-DF2": {"on_each_member's_sign": {"agree": 21, "disagree": 0}, "on_each_pair's_order": {"agree": 186, "disagree": 0, "too_close_to_tell": 24}, "mean_difference": 0.204, "mean_absolute_difference_as_percent_of_the_mean_size": 11.3, "mean_absolute_difference_in_changes_between_members_as_percent_of_their_mean_size": 12.8}, "optB88-vdW against rev-vdW-DF2": {"on_each_member's_sign": {"agree": 21, "disagree": 0}, "on_each_pair's_order": {"agree": 183, "disagree": 0, "too_close_to_tell": 27}, "mean_difference": -0.126, "mean_absolute_difference_as_percent_of_the_mean_size": 7.0, "mean_absolute_difference_in_changes_between_members_as_percent_of_their_mean_size": 8.0}, "RPBE against rev-vdW-DF2": {"on_each_member's_sign": {"agree": 21, "disagree": 0}, "on_each_pair's_order": {"agree": 174, "disagree": 0, "too_close_to_tell": 36}, "mean_difference": -0.501, "mean_absolute_difference_as_percent_of_the_mean_size": 27.8, "mean_absolute_difference_in_changes_between_members_as_percent_of_their_mean_size": 27.8}}}]}